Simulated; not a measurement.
{"material": "Fm-3m RbBr(110) on I4/mmm Dy₂O₂Te(103)", "family": "junctions of semiconductors and insulators", "design": {"substrate": "Dy2O2Te", "film": "RbBr", "fit": 1}, "method": "One abrupt interface between two stoichiometric slabs in vacuum, at 0 K, with the film strained to the substrate. Indices are on the axes of each space group's standard setting. Each crystal was relaxed beforehand in r²SCAN+rVV10 in VASP. The learned potential PET-MAD ranked its faces and endings, and with D3 chose the arrangement, and but for magnetic metals and some other magnets set the film's thinning and inner displacements and each slab's far face, which DFT holds as they are. r²SCAN+rVV10 in our DFT code (PAW, 480 eV, dipole correction) relaxed up to 6 Å on each side of the interface, and the same atoms of each slab alone, for up to three pairs of endings. The values are those of the pair with the highest work of separation less the cost of its two cuts, which is the potential's less what the bare slabs gain in DFT. Band edges are those of the unstrained bulk crystals in HSE06, plus any spin–orbit shift from r²SCAN in VASP, lined up by the atoms' potentials in each slab's middle, and followed to the interface along any field there.", "check_against_measurements": {"summary": "The valence offsets were compared with published measurements on 103 pairs, whatever face was measured, and the conduction offsets on 40, many of them derived from measured gaps. They were 0.91 and 0.93 eV off (root mean square). Half of the valence offsets were within 0.38 eV, but 19 missed by over 1 eV, and the worst by 3.9 eV. Sorted afterwards, those with a face that is said to be made neutral by a partly filled plane, or with a warning of a field, did no better than predicting no change, and those with a gap of over 6 eV were about 1.2 eV off. The work and the dipole are unchecked. About a fifth of the library was added after this comparison: most of its magnets, ordered alloys and semimetals, every crystal of over 24 atoms, and those with Pr, Nd or a noble gas.", "properties": {"valence offset": {"bar": "missed, with a mean error in a change of 0.92 eV, against a bar of 0.35 and 1.76 for predicting no change", "least_change_taken_as_resolved": "0.95 eV"}, "conduction offset": {"bar": "missed, with a mean error in a change of 0.70 eV, against a bar of 0.35 and 1.42 for predicting no change", "least_change_taken_as_resolved": "0.95 eV"}}}, "known_limit": "Where our DFT code holds a lanthanide's 4f shell in the core, it uses pslibrary's PAW files with an added f projector. That projector was set by agreement with VASP, so a repeat in VASP isn't wholly independent. Our DFT code often warns that a k-mesh, which is shifted off Γ, lacks the crystal's symmetry. For 107 bulk crystals with that warning, the HSE06 gaps were within 0.1 eV of VASP's. Its effect on the slabs is untested.", "warnings": ["The 4f electrons of Dy are held in the core, as for a trivalent atom, by pslibrary's PAW files with an added f projector that was set by agreement with VASP.", "Nothing tests how far the two crystals would react in time, or whether this interface could be grown. Other faces, endings or oxygen contents can give very different values."], "substrate": {"formula": "Dy2O2Te", "space_group": "I4/mmm", "lattice_lengths_A": [3.899, 3.899, 12.369], "face": "(103)", "cells_in_the_ending": 1, "outer_planes_before_relaxing": "O, Dy₂Te at 0.7 Å, O at 1.4 Å, O at 2.8 Å", "on_the_relaxed_bare_face": "each element's outermost atom lies at a depth of 0.0 Å for O, 0.6 Å for Te and 0.7 Å for Dy", "hse06_gap_eV": 1.67, "r2scan_rvv10_gap_without_spin_orbit_coupling_eV": 1.45, "spin_orbit_coupling_included": true, "bare_ionisation_energy_eV": 4.56, "bare_electron_affinity_eV": 2.89}, "film": {"formula": "RbBr", "space_group": "Fm-3m", "lattice_lengths_A": [6.857, 6.857, 6.857], "face": "(110)", "cells_in_the_ending": 1, "outer_planes_before_relaxing": "RbBr, RbBr at 2.4 Å", "on_the_relaxed_bare_face": "each element's outermost atom lies at a depth of 0.0 Å for Br and 0.0 Å for Rb", "note": "The lattice lengths are the unstrained crystal's, and the bare levels the strained film's.", "hse06_gap_eV": 5.36, "r2scan_rvv10_gap_without_spin_orbit_coupling_eV": 4.85, "spin_orbit_coupling_included": true, "bare_ionisation_energy_eV": 6.43, "bare_electron_affinity_eV": 1.07}, "fit": "4 cells of RbBr(110) on 4 of Dy₂O₂Te(103), with [1-12] along [3-1-1], in 132.7 Å² and 224 atoms; the film is strained by +4.4% and −4.4% in the plane and −0.1% along its normal", "values": {"valence_offset_eV": -2.77, "conduction_offset_eV": 0.93, "work_of_separation_J_per_m2": 0.38, "shortest_distance_across_A": 2.82, "interface_dipole_eV": -0.89, "alignment": "straddling (type I), with the lower conduction edge in Dy₂O₂Te and the higher valence edge in Dy₂O₂Te"}, "standard_errors": {}, "definitions": {"valence_offset_eV": "The film's valence edge less the substrate's.", "conduction_offset_eV": "The film's conduction edge less the substrate's.", "work_of_separation_J_per_m2": "The energy to part the interface into two relaxed slabs, with the film still strained.", "shortest_distance_across_A": "The shortest distance between an atom of the substrate and one of the film.", "interface_dipole_eV": "How far joining raises the film's levels against the substrate's, from where a common vacuum level puts them."}, "search": ["the learned potential PET-MAD, with D3's dispersion, relaxed 32 placings, and has a work of separation of 0.39 J/m² for this one", "Dy₂O₂Te ends, before relaxing and in one cell of its face, in O, Dy₂Te at 0.7 Å, O at 1.4 Å, O at 2.8 Å", "RbBr ends, before relaxing and in one cell of its face, in RbBr, RbBr at 2.4 Å", "the potential has no spin, and was given Y in place of Dy"], "other_endings": [], "bonding": "shortest distance across 2.82 Å (Rb–O, the film's atom first); contacts within 1.17 times their covalent radii and 0.7 Å of both atoms' shortest: Rb–O 1.5 per nm² at 2.82–3.04 Å, Br–Dy 2.3 per nm² at 3.02–3.16 Å, Rb–Te 3.0 per nm² at 3.53–4.02 Å, Rb–Dy 0.8 per nm² at 3.72 Å", "structure": {"cell_A": [[1.949, 8.511, 0.0], [-15.594, 0.0, 0.0], [0.0, 0.0, 53.76]], "symbols": "O Dy Te Dy O O Dy Te Dy O O Dy Te Dy O O Dy Te Dy O O Dy Te Dy O O Dy Te Dy O O Dy Te Dy O O Dy Te Dy O O Dy Te Dy O O Dy Te Dy O O Dy Te Dy O O Dy Te Dy O O Dy Te Dy O O Dy Te Dy O O Dy Te Dy O O Dy Te Dy O O Dy Te Dy O O Dy Te Dy O O Dy Te Dy O O Dy Te Dy O O Dy Te Dy O O Dy Te Dy O O Dy Te Dy O O Dy Te Dy O O Dy Te Dy O O Dy Te Dy O O Dy Te Dy O O Dy Te Dy O O Dy Te Dy O O Dy Te Dy O O Dy Te Dy O O Dy Te Dy O Rb Br Rb Br Rb Br Rb Br Rb Br Rb Br Rb Br Rb Br Rb Br Rb Br Rb Br Rb Br Rb Br Rb Br Rb Br Rb Br Rb Br Rb Br Rb Br Rb Br Rb Br Rb Br Rb Br Rb Br Rb Br Rb Br Rb Br Rb Br Rb Br Rb Br Rb Br Rb Br", "substrate_atoms": 160, "positions_from_the_learned_potential_A": [[-9.74, 6.58, 6.54], [-9.75, 4.47, 7.32], [-11.7, 1.75, 7.2], [-11.7, 7.36, 7.26], [-11.7, 5.29, 7.98], [-9.75, 4.0, 9.44], [-9.75, 1.83, 10.01], [-9.74, 7.58, 10.05], [-11.7, 4.77, 10.19], [-11.7, 2.64, 10.8], [-9.75, 1.29, 12.2], [-11.7, 7.68, 12.87], [-9.75, 4.88, 12.91], [-11.7, 2.08, 12.94], [-9.75, 8.47, 13.61], [-11.7, 7.13, 15.03], [-11.7, 5.0, 15.7], [-9.75, 2.2, 15.74], [-9.75, 7.92, 15.78], [-9.75, 5.79, 16.45], [-11.7, 4.45, 17.86], [-11.7, 2.32, 18.53], [-11.7, 8.04, 18.57], [-9.75, 5.24, 18.61], [-9.75, 3.11, 19.28], [-11.7, 1.77, 20.7], [-9.75, 8.15, 21.37], [-11.7, 5.36, 21.4], [-9.75, 2.56, 21.44], [-9.75, 0.43, 22.11], [-9.74, 7.58, 23.53], [-9.72, 5.44, 24.17], [-11.69, 2.6, 24.37], [-11.7, 8.38, 24.28], [-11.7, 6.2, 24.85], [-9.74, 4.9, 26.39], [-9.76, 2.89, 27.3], [-9.7, 8.26, 27.42], [-11.72, 5.76, 26.95], [-11.8, 3.72, 27.83], [-5.85, 6.58, 6.54], [-5.85, 4.47, 7.32], [-7.8, 1.75, 7.2], [-7.8, 7.36, 7.26], [-7.8, 5.29, 7.98], [-5.85, 4.0, 9.44], [-5.85, 1.83, 10.01], [-5.85, 7.58, 10.05], [-7.8, 4.77, 10.19], [-7.8, 2.64, 10.8], [-5.85, 1.29, 12.2], [-7.8, 7.68, 12.87], [-5.85, 4.88, 12.91], [-7.8, 2.08, 12.94], [-5.85, 8.47, 13.61], [-7.8, 7.13, 15.03], [-7.8, 5.0, 15.7], [-5.85, 2.2, 15.74], [-5.85, 7.92, 15.78], [-5.85, 5.79, 16.45], [-7.8, 4.45, 17.86], [-7.8, 2.32, 18.53], [-7.8, 8.04, 18.57], [-5.85, 5.24, 18.61], [-5.85, 3.11, 19.28], [-7.8, 1.77, 20.7], [-5.85, 8.15, 21.37], [-7.8, 5.36, 21.4], [-5.85, 2.56, 21.44], [-5.85, 0.43, 22.11], [-5.85, 7.6, 23.51], [-5.82, 5.47, 24.14], [-7.76, 2.69, 24.2], [-7.79, 8.38, 24.3], [-7.78, 6.22, 24.9], [-5.8, 4.94, 26.32], [-5.85, 2.83, 26.89], [-7.82, 0.07, 27.0], [-7.75, 5.71, 27.03], [-7.73, 3.6, 27.69], [-1.95, 6.58, 6.54], [-1.95, 4.47, 7.32], [-3.91, 1.75, 7.2], [-3.9, 7.36, 7.26], [-3.9, 5.29, 7.98], [-1.95, 4.0, 9.44], [-1.95, 1.83, 10.01], [-1.95, 7.58, 10.05], [-3.9, 4.77, 10.19], [-3.9, 2.64, 10.8], [-1.95, 1.29, 12.2], [-3.9, 7.68, 12.87], [-1.95, 4.88, 12.91], [-3.9, 2.08, 12.94], [-1.95, 8.47, 13.61], [-3.9, 7.13, 15.03], [-3.9, 5.0, 15.7], [-1.95, 2.2, 15.74], [-1.95, 7.92, 15.78], [-1.95, 5.79, 16.45], [-3.9, 4.45, 17.86], [-3.9, 2.32, 18.53], [-3.9, 8.04, 18.57], [-1.95, 5.24, 18.61], [-1.95, 3.11, 19.28], [-3.9, 1.77, 20.7], [-1.95, 8.15, 21.37], [-3.9, 5.36, 21.4], [-1.95, 2.56, 21.44], [-1.95, 0.43, 22.11], [-1.95, 7.6, 23.51], [-1.96, 5.5, 24.18], [-3.86, 2.69, 24.22], [-3.9, 8.4, 24.3], [-3.9, 6.26, 24.94], [-1.95, 4.97, 26.38], [-1.91, 2.85, 26.92], [-3.98, 0.04, 27.0], [-3.92, 5.7, 27.12], [-3.85, 3.49, 27.71], [-13.64, 6.58, 6.54], [-13.65, 4.47, 7.32], [-0.01, 1.75, 7.2], [-0.0, 7.36, 7.26], [-0.0, 5.29, 7.98], [-13.64, 4.0, 9.44], [-13.65, 1.83, 10.01], [-13.64, 7.58, 10.05], [-0.0, 4.77, 10.19], [-0.0, 2.64, 10.8], [-13.64, 1.29, 12.2], [0.0, 7.68, 12.87], [-13.64, 4.88, 12.91], [-0.0, 2.08, 12.94], [-13.64, 8.47, 13.61], [0.0, 7.13, 15.03], [0.0, 5.0, 15.7], [-13.64, 2.2, 15.74], [-13.64, 7.92, 15.78], [-13.64, 5.79, 16.45], [0.0, 4.45, 17.86], [0.0, 2.32, 18.53], [-0.0, 8.04, 18.57], [-13.64, 5.24, 18.61], [-13.64, 3.11, 19.28], [0.0, 1.77, 20.7], [-13.64, 8.15, 21.37], [-0.0, 5.36, 21.4], [-13.64, 2.56, 21.44], [-13.64, 0.43, 22.11], [-13.65, 7.59, 23.51], [-13.7, 5.47, 24.15], [0.01, 2.69, 24.24], [-0.01, 8.4, 24.29], [-0.02, 6.27, 24.92], [-13.7, 4.97, 26.34], [-13.66, 2.89, 27.04], [-15.57, 0.02, 27.0], [-0.03, 5.81, 27.1], [-0.0, 3.63, 27.81], [-11.92, 1.74, 47.2], [-13.12, 4.94, 47.22], [-10.93, 6.0, 44.89], [-9.72, 2.81, 44.89], [-11.91, 1.74, 42.43], [-8.75, 7.06, 42.43], [-6.55, 8.13, 40.01], [-9.72, 2.81, 40.01], [-11.91, 1.74, 37.59], [-13.13, 4.94, 37.59], [-6.55, 8.13, 35.17], [-9.72, 2.81, 35.17], [-11.85, 1.77, 32.82], [-8.69, 7.03, 32.82], [-6.84, 8.37, 30.38], [-9.72, 3.0, 30.33], [1.24, 8.13, 47.2], [-1.91, 2.81, 47.22], [0.28, 3.88, 44.89], [-14.11, 0.68, 44.89], [1.24, 8.13, 42.43], [-13.13, 4.94, 42.43], [-10.94, 6.0, 40.01], [-14.11, 0.68, 40.01], [1.24, 8.13, 37.59], [-1.92, 2.81, 37.59], [-10.94, 6.0, 35.17], [-14.11, 0.68, 35.17], [1.17, 8.09, 32.7], [-13.12, 4.94, 32.82], [-10.96, 6.14, 30.59], [-14.03, 0.66, 30.67], [-3.15, 6.0, 47.2], [-6.3, 0.69, 47.22], [-4.11, 1.75, 44.89], [-0.95, 7.07, 44.89], [-3.14, 6.0, 42.43], [-1.92, 2.81, 42.43], [0.27, 3.87, 40.01], [-0.95, 7.06, 40.01], [-3.14, 6.0, 37.59], [-6.31, 0.68, 37.59], [0.27, 3.87, 35.17], [-0.95, 7.06, 35.17], [-3.15, 6.03, 32.58], [-2.12, 2.78, 32.68], [0.34, 3.6, 30.63], [-0.76, 6.58, 30.02], [-7.53, 3.87, 47.2], [-8.73, 7.07, 47.22], [-6.55, 8.13, 44.89], [-5.34, 4.94, 44.89], [-7.53, 3.87, 42.43], [-6.31, 0.68, 42.43], [-4.12, 1.74, 40.01], [-5.33, 4.94, 40.01], [-7.53, 3.87, 37.59], [-8.75, 7.06, 37.59], [-4.12, 1.74, 35.17], [-5.33, 4.94, 35.17], [-7.41, 3.91, 32.65], [-6.29, 0.7, 32.6], [-4.14, 1.73, 30.18], [-5.42, 5.41, 29.87]], "relaxed_positions_A": [[-9.74, 6.58, 6.54], [-9.75, 4.47, 7.32], [-11.7, 1.75, 7.2], [-11.7, 7.36, 7.26], [-11.7, 5.29, 7.98], [-9.75, 4.0, 9.44], [-9.75, 1.83, 10.01], [-9.74, 7.58, 10.05], [-11.7, 4.77, 10.19], [-11.7, 2.64, 10.8], [-9.75, 1.29, 12.2], [-11.7, 7.68, 12.87], [-9.75, 4.88, 12.91], [-11.7, 2.08, 12.94], [-9.75, 8.47, 13.61], [-11.7, 7.13, 15.03], [-11.7, 5.0, 15.7], [-9.75, 2.2, 15.74], [-9.75, 7.92, 15.78], [-9.75, 5.79, 16.45], [-11.7, 4.45, 17.86], [-11.7, 2.32, 18.53], [-11.7, 8.04, 18.57], [-9.75, 5.24, 18.61], [-9.75, 3.11, 19.28], [-11.7, 1.77, 20.7], [-9.75, 8.15, 21.37], [-11.7, 5.36, 21.4], [-9.75, 2.56, 21.44], [-9.75, 0.43, 22.11], [-9.74, 7.58, 23.54], [-9.71, 5.44, 24.16], [-11.68, 2.54, 24.45], [-11.71, 8.37, 24.28], [-11.7, 6.2, 24.85], [-9.75, 4.88, 26.36], [-9.77, 2.89, 27.31], [-9.7, 8.16, 27.56], [-11.71, 5.76, 26.95], [-11.81, 3.72, 27.83], [-5.85, 6.58, 6.54], [-5.85, 4.47, 7.32], [-7.8, 1.75, 7.2], [-7.8, 7.36, 7.26], [-7.8, 5.29, 7.98], [-5.85, 4.0, 9.44], [-5.85, 1.83, 10.01], [-5.85, 7.58, 10.05], [-7.8, 4.77, 10.19], [-7.8, 2.64, 10.8], [-5.85, 1.29, 12.2], [-7.8, 7.68, 12.87], [-5.85, 4.88, 12.91], [-7.8, 2.08, 12.94], [-5.85, 8.47, 13.61], [-7.8, 7.13, 15.03], [-7.8, 5.0, 15.7], [-5.85, 2.2, 15.74], [-5.85, 7.92, 15.78], [-5.85, 5.79, 16.45], [-7.8, 4.45, 17.86], [-7.8, 2.32, 18.53], [-7.8, 8.04, 18.57], [-5.85, 5.24, 18.61], [-5.85, 3.11, 19.28], [-7.8, 1.77, 20.7], [-5.85, 8.15, 21.37], [-7.8, 5.36, 21.4], [-5.85, 2.56, 21.44], [-5.85, 0.43, 22.11], [-5.85, 7.6, 23.51], [-5.82, 5.47, 24.13], [-7.74, 2.71, 24.17], [-7.78, 8.38, 24.3], [-7.78, 6.22, 24.9], [-5.8, 4.93, 26.31], [-5.86, 2.83, 26.89], [-7.83, 0.07, 26.98], [-7.77, 5.7, 27.03], [-7.73, 3.6, 27.69], [-1.95, 6.58, 6.54], [-1.95, 4.47, 7.32], [-3.91, 1.75, 7.2], [-3.9, 7.36, 7.26], [-3.9, 5.29, 7.98], [-1.95, 4.0, 9.44], [-1.95, 1.83, 10.01], [-1.95, 7.58, 10.05], [-3.9, 4.77, 10.19], [-3.9, 2.64, 10.8], [-1.95, 1.29, 12.2], [-3.9, 7.68, 12.87], [-1.95, 4.88, 12.91], [-3.9, 2.08, 12.94], [-1.95, 8.47, 13.61], [-3.9, 7.13, 15.03], [-3.9, 5.0, 15.7], [-1.95, 2.2, 15.74], [-1.95, 7.92, 15.78], [-1.95, 5.79, 16.45], [-3.9, 4.45, 17.86], [-3.9, 2.32, 18.53], [-3.9, 8.04, 18.57], [-1.95, 5.24, 18.61], [-1.95, 3.11, 19.28], [-3.9, 1.77, 20.7], [-1.95, 8.15, 21.37], [-3.9, 5.36, 21.4], [-1.95, 2.56, 21.44], [-1.95, 0.43, 22.11], [-1.95, 7.61, 23.51], [-1.96, 5.5, 24.17], [-3.84, 2.7, 24.21], [-3.9, 8.39, 24.3], [-3.9, 6.25, 24.94], [-1.95, 4.97, 26.37], [-1.91, 2.85, 26.9], [-3.97, 0.02, 27.01], [-3.92, 5.69, 27.11], [-3.85, 3.5, 27.7], [-13.64, 6.58, 6.54], [-13.65, 4.47, 7.32], [-0.01, 1.75, 7.2], [-0.0, 7.36, 7.26], [-0.0, 5.29, 7.98], [-13.64, 4.0, 9.44], [-13.65, 1.83, 10.01], [-13.64, 7.58, 10.05], [-0.0, 4.77, 10.19], [0.0, 2.64, 10.8], [-13.64, 1.29, 12.2], [0.0, 7.68, 12.87], [-13.64, 4.88, 12.91], [0.0, 2.08, 12.94], [-13.64, 8.47, 13.61], [0.0, 7.13, 15.03], [0.0, 5.0, 15.7], [-13.64, 2.2, 15.74], [-13.64, 7.92, 15.78], [-13.64, 5.79, 16.45], [0.0, 4.45, 17.86], [0.0, 2.32, 18.53], [0.0, 8.04, 18.57], [-13.64, 5.24, 18.61], [-13.64, 3.11, 19.28], [0.0, 1.77, 20.7], [-13.64, 8.15, 21.37], [0.0, 5.36, 21.4], [-13.64, 2.56, 21.44], [-13.64, 0.43, 22.11], [-13.65, 7.59, 23.51], [-13.7, 5.48, 24.16], [0.03, 2.71, 24.22], [-0.01, 8.4, 24.3], [-0.03, 6.27, 24.92], [-13.71, 4.98, 26.35], [-13.67, 2.9, 27.04], [-15.56, 0.02, 27.0], [-0.04, 5.81, 27.1], [-0.01, 3.65, 27.81], [-11.92, 1.75, 47.18], [-13.12, 4.95, 47.19], [-10.93, 6.01, 44.86], [-9.72, 2.82, 44.87], [-11.91, 1.75, 42.4], [-8.74, 7.07, 42.4], [-6.55, 8.14, 39.98], [-9.72, 2.82, 39.98], [-11.91, 1.75, 37.56], [-13.13, 4.95, 37.56], [-6.55, 8.14, 35.14], [-9.72, 2.82, 35.14], [-11.84, 1.78, 32.78], [-8.7, 7.04, 32.83], [-6.83, 8.37, 30.37], [-9.71, 3.0, 30.32], [1.24, 8.14, 47.18], [-1.91, 2.82, 47.19], [0.28, 3.89, 44.86], [-14.11, 0.69, 44.87], [1.25, 8.14, 42.4], [-13.13, 4.95, 42.4], [-10.94, 6.01, 39.98], [-14.1, 0.69, 39.98], [1.25, 8.14, 37.56], [-1.92, 2.82, 37.56], [-10.94, 6.01, 35.14], [-14.1, 0.69, 35.14], [1.16, 8.08, 32.67], [-13.12, 4.94, 32.83], [-10.96, 6.13, 30.57], [-14.05, 0.67, 30.7], [-3.14, 6.01, 47.18], [-6.29, 0.7, 47.19], [-4.11, 1.76, 44.86], [-0.95, 7.08, 44.87], [-3.14, 6.01, 42.4], [-1.92, 2.82, 42.4], [0.27, 3.88, 39.98], [-0.95, 7.07, 39.98], [-3.14, 6.01, 37.56], [-6.31, 0.69, 37.56], [0.27, 3.88, 35.14], [-0.95, 7.07, 35.14], [-3.15, 6.04, 32.52], [-2.1, 2.79, 32.7], [0.34, 3.6, 30.61], [-0.72, 6.6, 30.03], [-7.53, 3.88, 47.18], [-8.73, 7.08, 47.19], [-6.54, 8.14, 44.86], [-5.34, 4.95, 44.87], [-7.52, 3.88, 42.4], [-6.31, 0.69, 42.4], [-4.11, 1.75, 39.98], [-5.33, 4.95, 39.98], [-7.52, 3.88, 37.56], [-8.74, 7.07, 37.56], [-4.11, 1.75, 35.14], [-5.33, 4.95, 35.14], [-7.41, 3.93, 32.6], [-6.28, 0.71, 32.63], [-4.11, 1.75, 30.17], [-5.41, 5.4, 29.87]], "largest_force_eV_per_A": 0.073}, "run_times": ["structure search with the learned potential PET-MAD and D3 (224 atoms): 179 s on 16 vCPUs (AMD EPYC).", "r²SCAN+rVV10 potentials and edges of a bulk crystal in our DFT code, 2 runs (2 to 5 atoms): 4 to 16 s each on 16 vCPUs (AMD EPYC).", "HSE06 band edges of a bulk crystal in our DFT code (5 atoms): 61 s on 16 vCPUs (AMD EPYC).", "HSE06 band edges of a bulk crystal in our DFT code (2 atoms): 5 s on 16 vCPUs (AMD EPYC).", "r²SCAN+rVV10 relaxation of a slab in our DFT code, 3 runs (64 to 224 atoms): 49 to 1,036 s each on 16 vCPUs (Intel Xeon).", "r²SCAN+rVV10 single point of a slab in our DFT code (224 atoms): 408 s on 60 vCPUs (Intel Xeon).", "r²SCAN+rVV10 single point of a slab in our DFT code, 2 runs (64 to 160 atoms): 92 to 253 s each on 16 vCPUs (Intel Xeon)."]}